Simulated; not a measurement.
{"material": "Pnma GeS(100) on F-43m NbRuSb(110)", "family": "junctions of semiconductors and insulators", "design": {"substrate": "NbRuSb", "film": "GeS", "fit": 1}, "method": "One abrupt interface between two stoichiometric slabs in vacuum, at 0 K, with the film strained to the substrate. Indices are on the axes of each space group's standard setting. Each crystal was relaxed beforehand in r²SCAN+rVV10 in VASP. The learned potential PET-MAD ranked its faces and endings, and with D3 chose the arrangement, and but for magnetic metals and some other magnets set the film's thinning and inner displacements and each slab's far face, which DFT holds as they are. r²SCAN+rVV10 in our DFT code (PAW, 480 eV, dipole correction) relaxed up to 6 Å on each side of the interface, and the same atoms of each slab alone, for up to three pairs of endings. The values are those of the pair with the highest work of separation less the cost of its two cuts, which is the potential's less what the bare slabs gain in DFT. Band edges are those of the unstrained bulk crystals in HSE06, plus any spin–orbit shift from r²SCAN in VASP, lined up by the atoms' potentials in each slab's middle, and followed to the interface along any field there.", "check_against_measurements": {"summary": "The valence offsets were compared with published measurements on 103 pairs, whatever face was measured, and the conduction offsets on 40, many of them derived from measured gaps. They were 0.91 and 0.93 eV off (root mean square). Half of the valence offsets were within 0.38 eV, but 19 missed by over 1 eV, and the worst by 3.9 eV. Sorted afterwards, those with a face that is said to be made neutral by a partly filled plane, or with a warning of a field, did no better than predicting no change, and those with a gap of over 6 eV were about 1.2 eV off. The work and the dipole are unchecked. About a fifth of the library was added after this comparison: most of its magnets, ordered alloys and semimetals, every crystal of over 24 atoms, and those with Pr, Nd or a noble gas.", "properties": {"valence offset": {"bar": "missed, with a mean error in a change of 0.92 eV, against a bar of 0.35 and 1.76 for predicting no change", "least_change_taken_as_resolved": "0.95 eV"}, "conduction offset": {"bar": "missed, with a mean error in a change of 0.70 eV, against a bar of 0.35 and 1.42 for predicting no change", "least_change_taken_as_resolved": "0.95 eV"}}}, "known_limit": "Our DFT code often warns that a k-mesh, which is shifted off Γ, lacks the crystal's symmetry. For 107 bulk crystals with that warning, the HSE06 gaps were within 0.1 eV of VASP's. Its effect on the slabs is untested.", "warnings": ["Nothing tests how far the two crystals would react in time, or whether this interface could be grown. Other faces, endings or oxygen contents can give very different values."], "caution": "Some of these results are doubtful; see the notes after them.", "substrate": {"formula": "NbRuSb", "space_group": "F-43m", "lattice_lengths_A": [6.15, 6.15, 6.15], "face": "(110)", "cells_in_the_ending": 1, "outer_planes_before_relaxing": "NbRuSb, NbRuSb at 2.2 Å", "on_the_relaxed_bare_face": "each element's outermost atom lies at a depth of 0.0 Å for Sb, 0.4 Å for Ru and 0.4 Å for Nb", "hse06_gap_eV": 0.99, "r2scan_rvv10_gap_without_spin_orbit_coupling_eV": 0.56, "spin_orbit_coupling_included": true, "bare_ionisation_energy_eV": 4.67, "bare_electron_affinity_eV": 3.68}, "film": {"formula": "GeS", "space_group": "Pnma", "lattice_lengths_A": [10.519, 3.602, 4.409], "face": "(100)", "cells_in_the_ending": 1, "outer_planes_before_relaxing": "GeS, GeS at 2.5 Å", "on_the_relaxed_bare_face": "each element's outermost atom lies at a depth of 0.0 Å for Ge and 0.3 Å for S", "note": "The lattice lengths are the unstrained crystal's, and the bare levels the strained film's.", "hse06_gap_eV": 1.69, "r2scan_rvv10_gap_without_spin_orbit_coupling_eV": 1.3, "spin_orbit_coupling_included": true, "bare_ionisation_energy_eV": 5.15, "bare_electron_affinity_eV": 3.47}, "fit": "5 cells of GeS(100) on 3 of NbRuSb(110), with [001] along [1-10], in 80.2 Å² and 199 atoms; the film is strained by +2.4% and −1.4% in the plane and −0.1% along its normal", "values": {"valence_offset_eV": -0.55, "conduction_offset_eV": 0.15, "work_of_separation_J_per_m2": 1.31, "shortest_distance_across_A": 2.41, "interface_dipole_eV": -0.07, "alignment": "between types I and II, as the two conduction edges are nearly level"}, "standard_errors": {}, "definitions": {"valence_offset_eV": "The film's valence edge less the substrate's.", "conduction_offset_eV": "The film's conduction edge less the substrate's.", "work_of_separation_J_per_m2": "The energy to part the interface into two relaxed slabs, with the film still strained.", "shortest_distance_across_A": "The shortest distance between an atom of the substrate and one of the film.", "interface_dipole_eV": "How far joining raises the film's levels against the substrate's, from where a common vacuum level puts them."}, "search": ["the learned potential PET-MAD, with D3's dispersion, relaxed 32 placings, and has a work of separation of 1.34 J/m² for this one", "NbRuSb ends, before relaxing and in one cell of its face, in NbRuSb, NbRuSb at 2.2 Å", "GeS ends, before relaxing and in one cell of its face, in GeS, GeS at 2.5 Å"], "other_endings": [], "bonding": "shortest distance across 2.41 Å (Ge–Ru, the film's atom first); contacts within 1.17 times their covalent radii and 0.7 Å of both atoms' shortest: Ge–Ru 3.7 per nm² at 2.41–2.72 Å, S–Ru 1.2 per nm² at 2.44 Å, S–Nb 3.7 per nm² at 2.52–2.77 Å, Ge–Sb 1.2 per nm² at 2.66 Å, Ge–Nb 2.5 per nm² at 2.87–3.11 Å", "structure": {"cell_A": [[4.349, 0.0, 0.0], [0.0, 18.45, 0.0], [0.0, 0.0, 61.44]], "symbols": "Nb Ru Sb Nb Ru Sb Nb Ru Sb Nb Ru Sb Nb Ru Sb Nb Ru Sb Nb Ru Sb Nb Ru Sb Nb Ru Sb Nb Ru Sb Nb Ru Sb Nb Ru Sb Nb Ru Sb Nb Ru Sb Nb Ru Sb Nb Ru Sb Nb Ru Sb Nb Ru Sb Nb Ru Sb Nb Ru Sb Nb Ru Sb Nb Ru Sb Nb Ru Sb Nb Ru Sb Nb Ru Sb Nb Ru Sb Nb Ru Sb Nb Ru Sb Nb Ru Sb Nb Ru Sb Nb Ru Sb Nb Ru Sb Nb Ru Sb Ge S S Ge Ge S S Ge Ge S S Ge Ge S S Ge Ge S S Ge Ge S S Ge Ge S S Ge Ge S S Ge Ge S S Ge Ge S S Ge Ge S S Ge Ge S S Ge Ge S S Ge Ge S S Ge Ge S S Ge Ge S S Ge Ge S S Ge Ge S S Ge Ge S S Ge Ge S S Ge Ge S S Ge Ge S S Ge Ge S S Ge Ge S S Ge Ge S S Ge", "substrate_atoms": 99, "positions_from_the_learned_potential_A": [[4.35, 0.06, 6.91], [2.18, 1.54, 6.94], [4.35, 3.19, 6.63], [2.17, 3.06, 8.88], [0.0, 4.67, 8.94], [2.17, 18.44, 9.01], [0.0, 0.01, 11.14], [2.17, 1.54, 11.14], [4.35, 3.08, 11.1], [2.17, 3.07, 13.29], [0.0, 4.61, 13.29], [2.17, 0.0, 13.29], [0.0, 0.0, 15.47], [2.17, 1.54, 15.47], [0.0, 3.07, 15.47], [2.17, 3.07, 17.64], [0.0, 4.61, 17.64], [2.17, 0.0, 17.64], [0.0, 0.0, 19.81], [2.17, 1.54, 19.81], [0.0, 3.07, 19.81], [2.17, 3.07, 21.99], [0.0, 4.61, 21.99], [2.17, 0.0, 21.99], [4.33, 18.44, 24.17], [2.16, 1.53, 24.16], [4.33, 3.05, 24.14], [2.14, 3.06, 26.29], [0.04, 4.63, 26.28], [2.13, 18.42, 26.35], [4.25, 18.44, 28.59], [2.01, 1.45, 28.49], [4.24, 3.08, 28.41], [4.35, 6.2, 6.91], [2.18, 7.69, 6.94], [4.35, 9.34, 6.63], [2.17, 9.21, 8.88], [0.0, 10.82, 8.94], [2.17, 6.14, 9.01], [0.0, 6.16, 11.14], [2.17, 7.69, 11.14], [4.35, 9.23, 11.1], [2.17, 9.22, 13.29], [0.0, 10.76, 13.29], [2.17, 6.15, 13.29], [0.0, 6.15, 15.47], [2.17, 7.69, 15.47], [0.0, 9.22, 15.47], [2.17, 9.22, 17.64], [0.0, 10.76, 17.64], [2.17, 6.15, 17.64], [0.0, 6.15, 19.81], [2.17, 7.69, 19.81], [0.0, 9.22, 19.81], [2.17, 9.22, 21.99], [0.0, 10.76, 21.99], [2.17, 6.15, 21.99], [0.02, 6.14, 24.16], [2.18, 7.69, 24.17], [0.01, 9.21, 24.11], [2.19, 9.21, 26.23], [0.05, 10.75, 26.27], [2.23, 6.14, 26.36], [0.2, 6.03, 28.58], [2.17, 7.61, 28.58], [4.3, 9.1, 28.26], [4.35, 12.35, 6.91], [2.18, 13.84, 6.94], [4.35, 15.49, 6.63], [2.17, 15.36, 8.88], [0.0, 16.97, 8.94], [2.17, 12.29, 9.01], [0.0, 12.31, 11.14], [2.17, 13.84, 11.14], [4.35, 15.38, 11.1], [2.17, 15.37, 13.29], [0.0, 16.91, 13.29], [2.17, 12.3, 13.29], [0.0, 12.3, 15.47], [2.17, 13.84, 15.47], [0.0, 15.37, 15.47], [2.17, 15.37, 17.64], [0.0, 16.91, 17.64], [2.17, 12.3, 17.64], [0.0, 12.3, 19.81], [2.17, 13.84, 19.81], [0.0, 15.37, 19.81], [2.17, 15.37, 21.99], [0.0, 16.91, 21.99], [2.17, 12.3, 21.99], [0.02, 12.31, 24.15], [2.17, 13.84, 24.16], [4.34, 15.37, 24.17], [2.13, 15.35, 26.35], [4.3, 16.91, 26.34], [2.23, 12.29, 26.33], [0.11, 12.16, 28.6], [2.06, 13.69, 28.51], [4.27, 15.37, 28.5], [4.27, 3.66, 54.81], [1.51, 1.82, 54.52], [3.7, 3.66, 52.48], [2.12, 1.82, 52.2], [1.11, 3.65, 49.48], [3.88, 1.81, 49.19], [1.7, 3.66, 47.13], [3.29, 1.81, 46.84], [0.02, 3.69, 44.23], [1.61, 1.84, 43.94], [3.78, 3.7, 41.87], [2.2, 1.85, 41.58], [1.11, 3.65, 38.98], [3.88, 1.81, 38.69], [1.7, 3.66, 36.62], [3.29, 1.81, 36.33], [4.13, 3.69, 33.72], [1.39, 1.81, 33.24], [3.41, 3.54, 31.44], [2.2, 1.57, 30.89], [4.27, 7.35, 54.81], [1.51, 5.51, 54.52], [3.7, 7.35, 52.48], [2.12, 5.51, 52.2], [1.11, 7.34, 49.48], [3.88, 5.5, 49.19], [1.7, 7.35, 47.13], [3.29, 5.5, 46.84], [0.02, 7.38, 44.23], [1.61, 5.53, 43.94], [3.78, 7.39, 41.87], [2.2, 5.54, 41.58], [1.11, 7.34, 38.98], [3.88, 5.5, 38.69], [1.7, 7.35, 36.62], [3.29, 5.5, 36.33], [4.03, 7.58, 32.88], [1.19, 5.62, 33.06], [3.23, 6.8, 30.58], [1.68, 5.1, 30.81], [4.27, 11.04, 54.81], [1.51, 9.2, 54.52], [3.7, 11.04, 52.48], [2.12, 9.2, 52.2], [1.11, 11.03, 49.48], [3.88, 9.19, 49.19], [1.7, 11.04, 47.13], [3.29, 9.19, 46.84], [0.02, 11.07, 44.23], [1.61, 9.22, 43.94], [3.78, 11.08, 41.87], [2.2, 9.23, 41.58], [1.11, 11.03, 38.98], [3.88, 9.19, 38.69], [1.7, 11.04, 36.62], [3.29, 9.19, 36.33], [0.09, 11.05, 33.24], [1.35, 9.24, 32.18], [3.72, 11.55, 31.0], [1.87, 9.99, 29.91], [4.27, 14.73, 54.81], [1.51, 12.89, 54.52], [3.7, 14.73, 52.48], [2.12, 12.89, 52.2], [1.11, 14.72, 49.48], [3.88, 12.88, 49.19], [1.7, 14.73, 47.13], [3.29, 12.88, 46.84], [0.02, 14.76, 44.23], [1.61, 12.91, 43.94], [3.78, 14.77, 41.87], [2.2, 12.92, 41.58], [1.11, 14.72, 38.98], [3.88, 12.88, 38.69], [1.7, 14.73, 36.62], [3.29, 12.88, 36.33], [0.06, 14.75, 33.91], [1.59, 12.94, 33.22], [3.8, 14.98, 31.63], [2.29, 13.34, 30.89], [4.27, 18.42, 54.81], [1.51, 16.58, 54.52], [3.7, 18.42, 52.48], [2.12, 16.58, 52.2], [1.11, 18.41, 49.48], [3.88, 16.57, 49.19], [1.7, 18.42, 47.13], [3.29, 16.57, 46.84], [0.02, 0.0, 44.23], [1.61, 16.6, 43.94], [3.78, 0.01, 41.87], [2.2, 16.61, 41.58], [1.11, 18.41, 38.98], [3.88, 16.57, 38.69], [1.7, 18.42, 36.62], [3.29, 16.57, 36.33], [4.33, 18.44, 33.79], [1.59, 16.67, 33.54], [3.8, 18.31, 31.25], [2.09, 16.59, 31.14]], "relaxed_positions_A": [[4.35, 0.06, 6.91], [2.18, 1.54, 6.94], [4.35, 3.19, 6.63], [2.17, 3.06, 8.88], [0.0, 4.67, 8.94], [2.17, 18.44, 9.01], [0.0, 0.01, 11.14], [2.17, 1.54, 11.14], [4.35, 3.08, 11.1], [2.17, 3.07, 13.29], [0.0, 4.61, 13.29], [2.17, 0.0, 13.29], [0.0, 0.0, 15.47], [2.17, 1.54, 15.47], [0.0, 3.07, 15.47], [2.17, 3.07, 17.64], [0.0, 4.61, 17.64], [2.17, 0.0, 17.64], [0.0, 0.0, 19.81], [2.17, 1.54, 19.81], [0.0, 3.07, 19.81], [2.17, 3.07, 21.99], [0.0, 4.61, 21.99], [2.17, 0.0, 21.99], [4.33, 18.44, 24.18], [2.16, 1.53, 24.17], [4.33, 3.06, 24.15], [2.13, 3.05, 26.32], [0.04, 4.64, 26.28], [2.12, 18.43, 26.35], [4.25, 18.43, 28.57], [1.98, 1.48, 28.49], [4.21, 3.12, 28.45], [4.35, 6.2, 6.91], [2.18, 7.69, 6.94], [4.35, 9.34, 6.63], [2.17, 9.21, 8.88], [0.0, 10.82, 8.94], [2.17, 6.14, 9.01], [0.0, 6.16, 11.14], [2.17, 7.69, 11.14], [4.35, 9.23, 11.1], [2.17, 9.22, 13.29], [0.0, 10.76, 13.29], [2.17, 6.15, 13.29], [0.0, 6.15, 15.47], [2.17, 7.69, 15.47], [0.0, 9.22, 15.47], [2.17, 9.22, 17.64], [0.0, 10.76, 17.64], [2.17, 6.15, 17.64], [0.0, 6.15, 19.81], [2.17, 7.69, 19.81], [0.0, 9.22, 19.81], [2.17, 9.22, 21.99], [0.0, 10.76, 21.99], [2.17, 6.15, 21.99], [0.02, 6.14, 24.16], [2.19, 7.69, 24.17], [0.01, 9.22, 24.13], [2.19, 9.21, 26.27], [0.05, 10.76, 26.29], [2.22, 6.15, 26.35], [0.16, 6.0, 28.57], [2.17, 7.59, 28.6], [4.31, 9.07, 28.27], [4.35, 12.35, 6.91], [2.18, 13.84, 6.94], [4.35, 15.49, 6.63], [2.17, 15.36, 8.88], [0.0, 16.97, 8.94], [2.17, 12.29, 9.01], [0.0, 12.31, 11.14], [2.17, 13.84, 11.14], [4.35, 15.38, 11.1], [2.17, 15.37, 13.29], [0.0, 16.91, 13.29], [2.17, 12.3, 13.29], [0.0, 12.3, 15.47], [2.17, 13.84, 15.47], [0.0, 15.37, 15.47], [2.17, 15.37, 17.64], [0.0, 16.91, 17.64], [2.17, 12.3, 17.64], [0.0, 12.3, 19.81], [2.17, 13.84, 19.81], [0.0, 15.37, 19.81], [2.17, 15.37, 21.99], [0.0, 16.91, 21.99], [2.17, 12.3, 21.99], [0.01, 12.31, 24.16], [2.17, 13.84, 24.17], [4.34, 15.38, 24.18], [2.12, 15.35, 26.39], [4.29, 16.93, 26.35], [2.22, 12.29, 26.35], [0.09, 12.15, 28.61], [2.03, 13.69, 28.53], [4.25, 15.41, 28.52], [4.23, 3.71, 54.72], [1.47, 1.86, 54.43], [3.66, 3.71, 52.39], [2.07, 1.86, 52.1], [1.07, 3.69, 49.39], [3.84, 1.85, 49.1], [1.66, 3.7, 47.03], [3.25, 1.86, 46.74], [-0.02, 3.74, 44.13], [1.56, 1.89, 43.84], [3.74, 3.74, 41.78], [2.15, 1.9, 41.49], [1.07, 3.69, 38.88], [3.84, 1.85, 38.59], [1.66, 3.7, 36.52], [3.25, 1.86, 36.23], [4.18, 3.67, 33.72], [1.44, 1.84, 33.23], [3.47, 3.56, 31.45], [2.24, 1.64, 30.88], [4.23, 7.4, 54.72], [1.47, 5.55, 54.43], [3.66, 7.4, 52.39], [2.07, 5.55, 52.1], [1.07, 7.38, 49.39], [3.84, 5.54, 49.1], [1.66, 7.39, 47.03], [3.25, 5.55, 46.74], [-0.02, 7.43, 44.13], [1.56, 5.58, 43.84], [3.74, 7.43, 41.78], [2.15, 5.59, 41.49], [1.07, 7.38, 38.88], [3.84, 5.54, 38.59], [1.66, 7.39, 36.52], [3.25, 5.55, 36.23], [4.08, 7.57, 32.94], [1.24, 5.62, 33.1], [3.3, 6.83, 30.62], [1.75, 5.18, 30.82], [4.23, 11.09, 54.72], [1.47, 9.24, 54.43], [3.66, 11.09, 52.39], [2.07, 9.24, 52.1], [1.07, 11.07, 49.39], [3.84, 9.23, 49.1], [1.66, 11.08, 47.03], [3.25, 9.24, 46.74], [-0.02, 11.12, 44.13], [1.56, 9.27, 43.84], [3.74, 11.12, 41.78], [2.15, 9.28, 41.49], [1.07, 11.07, 38.88], [3.84, 9.23, 38.59], [1.66, 11.08, 36.52], [3.25, 9.24, 36.23], [0.14, 11.12, 33.27], [1.37, 9.24, 32.3], [3.81, 11.62, 31.07], [1.84, 9.94, 29.93], [4.23, 14.78, 54.72], [1.47, 12.93, 54.43], [3.66, 14.78, 52.39], [2.07, 12.93, 52.1], [1.07, 14.76, 49.39], [3.84, 12.92, 49.1], [1.66, 14.77, 47.03], [3.25, 12.92, 46.74], [-0.02, 14.81, 44.13], [1.56, 12.96, 43.84], [3.74, 14.81, 41.78], [2.15, 12.97, 41.49], [1.07, 14.76, 38.88], [3.84, 12.92, 38.59], [1.66, 14.77, 36.52], [3.25, 12.92, 36.23], [0.11, 14.81, 33.92], [1.67, 13.02, 33.24], [3.87, 15.03, 31.63], [2.38, 13.38, 30.91], [4.23, 18.47, 54.72], [1.47, 16.62, 54.43], [3.66, 18.47, 52.39], [2.07, 16.62, 52.1], [1.07, 18.45, 49.39], [3.84, 16.61, 49.1], [1.66, 18.46, 47.03], [3.25, 16.61, 46.74], [-0.02, 0.05, 44.13], [1.56, 16.65, 43.84], [3.74, 0.05, 41.78], [2.15, 16.66, 41.49], [1.07, 18.45, 38.88], [3.84, 16.61, 38.59], [1.66, 18.46, 36.52], [3.25, 16.61, 36.23], [4.37, 18.44, 33.76], [1.62, 16.69, 33.53], [3.79, 18.37, 31.3], [2.16, 16.6, 31.07]], "largest_force_eV_per_A": 0.02}, "notes_on_the_results": {"warnings": ["Alone, the slab of NbRuSb has states deep in its gap, as a face that isn't fully reconstructed does. Its bare levels, the dipole and the work may therefore be far from a real surface's, and so may the line-up where the crystals hardly bond.", "The joined cell has rearranged, moving an atom of Ge in GeS by 1.3 Å, and another search could end elsewhere."]}, "run_times": ["structure search with the learned potential PET-MAD and D3 (199 atoms): 300 s on 16 vCPUs (AMD EPYC).", "r²SCAN+rVV10 potentials and edges of a bulk crystal in our DFT code, 2 runs (3 to 8 atoms): 6 to 7 s each on 16 vCPUs (Intel Xeon).", "HSE06 band edges of a bulk crystal in our DFT code, 2 runs (3 to 8 atoms): 6 to 9 s each on 16 vCPUs (AMD EPYC).", "r²SCAN+rVV10 relaxation of a slab in our DFT code, 3 runs (99 to 199 atoms): 151 to 2,122 s each on 16 vCPUs (AMD EPYC, Intel Xeon).", "r²SCAN+rVV10 single point of a slab in our DFT code (199 atoms): 263 s on 60 vCPUs (AMD EPYC).", "r²SCAN+rVV10 single point of a slab in our DFT code, 2 runs (99 to 100 atoms): 59 to 74 s each on 16 vCPUs (AMD EPYC)."]}